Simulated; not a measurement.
{"series": "Wet etching by F⁻, with 2 further water molecules: Ge(GeH₃)–GeH₃, with H or OH on the centre", "what_changes": "the number of OH groups on the centre", "about": "These values are gathered from the members' own records, and the series may have further members that aren't given here. A pair of members is compared in the methods that have both. The methods disagree on it if two put it in opposite orders, each by more than any stated margin, and it's otherwise too close to tell if one is within that margin. Signs are counted likewise. A percentage is null where the mean size is within the margin. Agreement between methods doesn't show that they're right.", "quantities": [{"quantity": "the free-energy barrier at 25 °C, in kJ/mol, as the largest rise from the separate reactants, their complex or an intermediate", "methods_and_checks": ["Each cluster is a free molecule, whose name gives the bond that breaks after a dash, or as atoms 1 and 2 of its SMILES, and one step's rate isn't a film's etch rate. The functionals' values are def2-TZVPD single points by PySCF 2.15.1, in SMD water unless another continuum is named, on B3LYP-D4's structures, which a learned potential proposed, and with B3LYP-D4's vibrations. Any CCSD(T) is Psi4 1.11's DLPNO, with MP2's correction to the basis limit and ωB97M-V's solvation. The separate reactants are the cluster alone, and the etchant with its waters, each at 1 mol/L but for water, which is pure. Every method's barrier is along the path whose top is the lowest found by ωB97M-V, though it may start from a minimum beside that path, and every method's highest free energy is on that same path, which needn't be the lowest by the other methods. These calculations missed their check against measurements. ωB97M-V's barriers are 13 kJ/mol (17%) off on average for molecules in water, and order 49 of 53 clearly different pairs rightly, but its differences are about as far off as the measured ones are large. Against films' etch rates it's 27 kJ/mol (30%) off for Si, Ge and their compounds, and 44 (54%) too low for metals' oxides. It orders only 24 of 35 clear pairs of films rightly, and wrongly makes nitride faster than silica in dilute HF, and Ge slower than Si in H₂O₂."], "members": [{"member": "GeH₂(GeH₃)–GeH₃", "note": "Direct.", "ωB97M-V": 141.9, "PBE0-D3(BJ)": 146.1, "r²SCAN-D4": 130.5, "LC-ωPBE-D3(BJ)": 155.8, "ωB97M-V in C-PCM": 135.5}, {"member": "Ge(GeH₃)(OH)₂–GeH₃", "note": "Associative.", "ωB97M-V": 106.6, "PBE0-D3(BJ)": 103.0, "r²SCAN-D4": 86.7, "LC-ωPBE-D3(BJ)": 119.0, "ωB97M-V in C-PCM": 89.3}], "agreement": {"margin": 4.0, "all methods": {"on_each_member's_sign": {"agree": 2, "disagree": 0}, "on_each_pair's_order": {"agree": 1, "disagree": 0}}, "PBE0-D3(BJ) against ωB97M-V": {"on_each_member's_sign": {"agree": 2, "disagree": 0}, "on_each_pair's_order": {"agree": 1, "disagree": 0}, "mean_difference": 0.3, "mean_absolute_difference_as_percent_of_the_mean_size": 3.1, "mean_absolute_difference_in_changes_between_members_as_percent_of_their_mean_size": 22.1}, "r²SCAN-D4 against ωB97M-V": {"on_each_member's_sign": {"agree": 2, "disagree": 0}, "on_each_pair's_order": {"agree": 1, "disagree": 0}, "mean_difference": -15.6, "mean_absolute_difference_as_percent_of_the_mean_size": 12.6, "mean_absolute_difference_in_changes_between_members_as_percent_of_their_mean_size": 24.1}, "LC-ωPBE-D3(BJ) against ωB97M-V": {"on_each_member's_sign": {"agree": 2, "disagree": 0}, "on_each_pair's_order": {"agree": 1, "disagree": 0}, "mean_difference": 13.2, "mean_absolute_difference_as_percent_of_the_mean_size": 10.6, "mean_absolute_difference_in_changes_between_members_as_percent_of_their_mean_size": 4.2}, "ωB97M-V in C-PCM against ωB97M-V": {"on_each_member's_sign": {"agree": 2, "disagree": 0}, "on_each_pair's_order": {"agree": 1, "disagree": 0}, "mean_difference": -11.9, "mean_absolute_difference_as_percent_of_the_mean_size": 9.5, "mean_absolute_difference_in_changes_between_members_as_percent_of_their_mean_size": 30.9}}}, {"quantity": "the path's highest free energy above the separate reactants at 25 °C, in kJ/mol", "methods_and_checks": ["Each cluster is a free molecule, whose name gives the bond that breaks after a dash, or as atoms 1 and 2 of its SMILES, and one step's rate isn't a film's etch rate. The functionals' values are def2-TZVPD single points by PySCF 2.15.1, in SMD water unless another continuum is named, on B3LYP-D4's structures, which a learned potential proposed, and with B3LYP-D4's vibrations. Any CCSD(T) is Psi4 1.11's DLPNO, with MP2's correction to the basis limit and ωB97M-V's solvation. The separate reactants are the cluster alone, and the etchant with its waters, each at 1 mol/L but for water, which is pure. Every method's barrier is along the path whose top is the lowest found by ωB97M-V, though it may start from a minimum beside that path, and every method's highest free energy is on that same path, which needn't be the lowest by the other methods. These calculations missed their check against measurements. ωB97M-V's barriers are 13 kJ/mol (17%) off on average for molecules in water, and order 49 of 53 clearly different pairs rightly, but its differences are about as far off as the measured ones are large. Against films' etch rates it's 27 kJ/mol (30%) off for Si, Ge and their compounds, and 44 (54%) too low for metals' oxides. It orders only 24 of 35 clear pairs of films rightly, and wrongly makes nitride faster than silica in dilute HF, and Ge slower than Si in H₂O₂."], "members": [{"member": "GeH₂(GeH₃)–GeH₃", "ωB97M-V": 141.9, "PBE0-D3(BJ)": 146.1, "r²SCAN-D4": 130.5, "LC-ωPBE-D3(BJ)": 155.8, "ωB97M-V in C-PCM": 135.5}, {"member": "Ge(GeH₃)(OH)₂–GeH₃", "ωB97M-V": 106.6, "PBE0-D3(BJ)": 103.0, "r²SCAN-D4": 86.7, "LC-ωPBE-D3(BJ)": 119.0, "ωB97M-V in C-PCM": 89.3}], "agreement": {"margin": 4.0, "all methods": {"on_each_member's_sign": {"agree": 2, "disagree": 0}, "on_each_pair's_order": {"agree": 1, "disagree": 0}}, "PBE0-D3(BJ) against ωB97M-V": {"on_each_member's_sign": {"agree": 2, "disagree": 0}, "on_each_pair's_order": {"agree": 1, "disagree": 0}, "mean_difference": 0.3, "mean_absolute_difference_as_percent_of_the_mean_size": 3.1, "mean_absolute_difference_in_changes_between_members_as_percent_of_their_mean_size": 22.1}, "r²SCAN-D4 against ωB97M-V": {"on_each_member's_sign": {"agree": 2, "disagree": 0}, "on_each_pair's_order": {"agree": 1, "disagree": 0}, "mean_difference": -15.6, "mean_absolute_difference_as_percent_of_the_mean_size": 12.6, "mean_absolute_difference_in_changes_between_members_as_percent_of_their_mean_size": 24.1}, "LC-ωPBE-D3(BJ) against ωB97M-V": {"on_each_member's_sign": {"agree": 2, "disagree": 0}, "on_each_pair's_order": {"agree": 1, "disagree": 0}, "mean_difference": 13.2, "mean_absolute_difference_as_percent_of_the_mean_size": 10.6, "mean_absolute_difference_in_changes_between_members_as_percent_of_their_mean_size": 4.2}, "ωB97M-V in C-PCM against ωB97M-V": {"on_each_member's_sign": {"agree": 2, "disagree": 0}, "on_each_pair's_order": {"agree": 1, "disagree": 0}, "mean_difference": -11.9, "mean_absolute_difference_as_percent_of_the_mean_size": 9.5, "mean_absolute_difference_in_changes_between_members_as_percent_of_their_mean_size": 30.9}}}]}